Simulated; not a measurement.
{"formula": "Ta32N3", "space_group": "P2/m", "property": "Bader charges", "method": {"name": "r²SCAN, with Bader's analysis of the density", "program": "our DFT code", "known_error": "In our tests on over 100 crystals, our DFT code's and VASP's mean charges of an element differed by 0.01 e in the median, and by about 0.3 e at most, in perchlorates, where our DFT code's match a calculation with all the electrons."}, "notes": ["Sites are numbered by element in the order of the structure's list, and are given only where an element's atoms differ by 0.05 e or more.", "A Bader charge is not an oxidation state: in a salt it's usually smaller, and in an alloy it also counts how the atoms share the space.", "Our own script averages the atoms' charges, and gives any maximum of the density on a bond between two like atoms of a non-metal or metalloid to those atoms.", "Electrons between the atoms, as in an electride, count as an atom's unless the density has a maximum there.", "The values leave out spin–orbit coupling."], "structure": {"cell": {"a": 9.562, "b": 3.248, "c": 19.118, "beta": 90.67}, "sites": [["Ta", "2m", 0.109, 0, 0.813], ["Ta", "2m", 0.1175, 0, 0.3164], ["Ta", "2m", 0.1286, 0, 0.565], ["Ta", "2m", 0.1537, 0, 0.0763], ["Ta", "2m", 0.3684, 0, 0.9427], ["Ta", "2m", 0.3728, 0, 0.4442], ["Ta", "2m", 0.3789, 0, 0.6911], ["Ta", "2m", 0.3899, 0, 0.1931], ["Ta", "2n", 0.1122, 0.5, 0.942], ["Ta", "2n", 0.1203, 0.5, 0.4411], ["Ta", "2n", 0.1238, 0.5, 0.6877], ["Ta", "2n", 0.1336, 0.5, 0.1939], ["Ta", "2n", 0.3428, 0.5, 0.8248], ["Ta", "2n", 0.3558, 0.5, 0.3262], ["Ta", "2n", 0.375, 0.5, 0.5638], ["Ta", "2n", 0.3881, 0.5, 0.065], ["N", "1a", 0, 0, 0], ["N", "2n", 0.4938, 0.5, 0.7494]], "relaxed_in": "r²SCAN", "starting_structure": "a guess, made by putting other elements into another crystal's structure, and relaxing or resizing it with learned potentials"}, "values": {"mean_charges_e": {"Ta": 0.17, "N": -1.86}, "charges_of_unlike_sites_e": {"Ta1": 0.02, "Ta2": -0.01, "Ta3": -0.01, "Ta4": 0.29, "Ta5": 0.02, "Ta6": -0.02, "Ta7": 0.58, "Ta8": 0.61, "Ta9": 0.62, "Ta10": 0.06, "Ta11": 0.03, "Ta12": 0.01, "Ta13": 0.28, "Ta14": 0.28, "Ta15": 0.02, "Ta16": 0.02}, "mean_basin_volumes_Å3": {"Ta": 17.6, "N": 10.0}}, "ground_state": {"method": "r²SCAN", "program": "our DFT code", "energy_above_hull_meV_per_atom": 17, "magnetic_order": "none"}, "run_times": {"this_property": ["Our DFT code, r²SCAN single point with Bader charges (35 atoms, 144 k-points): 1.7 min on 16 vCPUs (Intel Xeon)."]}}